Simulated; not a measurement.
{"material": "amorphous Mg₄₄Si₃₈Al₁₈ oxide", "family": "silicate, aluminate and oxynitride glasses", "design": {"Al": 18, "Mg": 44, "Sr": 0, "La": 0, "Y": 0, "Sc": 0, "Ta": 0, "Ti": 0, "nitrogen": 0}, "nominal_atomic_percent": {"Mg": 17.81, "Si": 15.38, "Al": 7.29, "O": 59.51}, "method": "One small cell of this glass, which a learned potential quenched from the melt. r²SCAN in the DFT code relaxed the atoms without spin, in a cell whose volume the potential had set, and HSE06 was run on the result. A gap lies between a cell's highest filled and lowest empty levels at Γ, so tail and defect states count. The formation energy is from the elements' crystals and O₂ and N₂ molecules, with no correction. The quench is many orders of magnitude faster than any real melt's, and the glass has no hydrogen or pores, so a deposited film may be denser or lighter. This composition may crystallise or unmix when it is really melted.", "check_against_measurements": "None of these values has been checked against measurements.", "atoms_in_the_cell": {"Al": 6, "Mg": 14, "O": 47, "Si": 12}, "shows_crystalline_order": false, "formation_energy_ev_per_atom": -2.969, "r2scan_gap_ev": 4.31, "hse06_gap_ev": 5.381, "relaxation": {"converged": true, "steps": 6, "energy_change_ev": -0.067, "largest_force_left_ev_per_angstrom": 0.018}, "structure_from_the_learned_potential": {"cubic_cell_side_angstrom": 9.95, "positions_angstrom": {"Al": [[9.455, 7.829, 2.468], [7.62, 5.377, 2.331], [7.158, 1.322, 4.29], [5.728, 2.931, 8.661], [0.043, 0.536, 0.557], [0.993, 9.144, 8.158]], "Mg": [[8.353, 0.09, 7.187], [4.509, 5.023, 3.186], [2.699, 4.683, 5.879], [0.768, 5.977, 0.578], [5.787, 5.799, 0.04], [5.621, 7.584, 7.614], [3.766, 0.679, 6.844], [4.535, 0.712, 3.221], [7.987, 6.369, 5.219], [8.444, 3.579, 5.471], [5.094, 7.851, 2.194], [7.979, 8.283, 9.925], [1.662, 3.455, 2.87], [7.267, 1.987, 1.357]], "O": [[4.484, 4.167, 5.007], [7.098, 3.868, 8.28], [3.624, 6.785, 3.026], [5.955, 5.939, 2.021], [6.1, 8.908, 0.755], [0.51, 4.17, 1.432], [6.689, 2.666, 5.365], [7.269, 6.455, 8.77], [1.788, 3.266, 6.789], [9.074, 2.071, 0.245], [3.251, 5.965, 7.157], [4.263, 1.508, 4.997], [1.224, 2.103, 4.59], [6.191, 1.548, 9.69], [0.885, 1.435, 2.099], [7.774, 3.942, 1.267], [3.606, 0.334, 1.619], [4.846, 2.486, 7.225], [8.593, 5.228, 6.673], [9.941, 8.645, 6.594], [6.691, 9.272, 8.3], [9.334, 4.763, 9.232], [4.446, 7.014, 9.189], [1.75, 0.587, 6.993], [5.36, 8.917, 3.783], [9.138, 9.264, 1.54], [3.395, 3.907, 1.97], [4.16, 0.195, 9.018], [2.521, 5.226, 9.716], [1.728, 7.498, 4.853], [7.127, 9.912, 5.435], [7.985, 4.927, 3.955], [1.707, 7.535, 8.775], [8.584, 6.655, 1.484], [4.724, 9.009, 6.43], [9.113, 7.647, 4.228], [6.232, 1.526, 2.858], [2.89, 2.402, 9.851], [1.922, 5.063, 4.03], [4.863, 4.072, 9.699], [1.636, 0.16, 9.709], [9.352, 1.877, 6.488], [8.756, 1.709, 3.721], [1.117, 7.063, 2.291], [0.593, 9.636, 4.1], [9.357, 9.539, 8.929], [6.484, 7.364, 5.796]], "Si": [[3.064, 0.789, 0.206], [5.757, 9.911, 9.472], [5.876, 8.8, 5.305], [9.234, 3.665, 0.539], [0.393, 8.364, 5.074], [1.032, 1.964, 6.316], [2.99, 6.496, 8.62], [3.354, 3.892, 0.364], [8.075, 5.127, 8.185], [0.317, 1.167, 3.567], [2.118, 6.602, 3.529], [5.068, 2.785, 5.6]]}}, "structure_relaxed_by_dft": {"cubic_cell_side_angstrom": 9.95, "positions_angstrom": {"Al": [[9.457, 7.838, 2.466], [7.619, 5.393, 2.313], [7.159, 1.317, 4.285], [5.732, 2.918, 8.647], [0.063, 0.546, 0.596], [0.982, 9.138, 8.164]], "Mg": [[8.344, 0.085, 7.172], [4.505, 5.029, 3.2], [2.681, 4.674, 5.902], [0.788, 5.98, 0.549], [5.788, 5.796, 0.028], [5.613, 7.566, 7.589], [3.776, 0.667, 6.83], [4.54, 0.692, 3.225], [8.002, 6.362, 5.224], [8.454, 3.554, 5.412], [5.072, 7.853, 2.182], [7.972, 8.287, 9.935], [1.661, 3.494, 2.873], [7.251, 2.009, 1.355]], "O": [[4.464, 4.162, 5.015], [7.131, 3.813, 8.274], [3.615, 6.785, 3.012], [5.945, 5.935, 2.01], [6.094, 8.901, 0.754], [0.487, 4.2, 1.45], [6.679, 2.675, 5.341], [7.27, 6.414, 8.742], [1.778, 3.266, 6.841], [9.08, 2.076, 0.284], [3.239, 5.996, 7.14], [4.276, 1.494, 4.994], [1.224, 2.159, 4.615], [6.194, 1.529, 9.685], [0.88, 1.451, 2.133], [7.761, 3.963, 1.24], [3.621, 0.347, 1.613], [4.841, 2.476, 7.217], [8.611, 5.189, 6.649], [9.928, 8.609, 6.619], [6.697, 9.253, 8.3], [9.353, 4.764, 9.223], [4.443, 7.007, 9.179], [1.755, 0.575, 7.006], [5.365, 8.901, 3.775], [9.13, 9.287, 1.564], [3.396, 3.911, 1.964], [4.16, 0.172, 9.001], [2.537, 5.214, 9.709], [1.747, 7.555, 4.836], [7.132, 9.902, 5.421], [7.999, 4.942, 3.93], [1.699, 7.514, 8.805], [8.56, 6.692, 1.464], [4.73, 8.997, 6.422], [9.133, 7.632, 4.224], [6.241, 1.497, 2.846], [2.912, 2.392, 9.837], [1.909, 5.092, 4.051], [4.875, 4.066, 9.692], [1.639, 0.15, 9.731], [9.362, 1.837, 6.514], [8.753, 1.81, 3.757], [1.109, 7.058, 2.279], [0.528, 9.692, 4.16], [9.357, 9.54, 8.946], [6.488, 7.353, 5.785]], "Si": [[3.08, 0.78, 0.202], [5.759, 9.892, 9.463], [5.876, 8.784, 5.296], [9.23, 3.674, 0.538], [0.381, 8.379, 5.083], [1.031, 1.965, 6.362], [2.99, 6.487, 8.611], [3.371, 3.878, 0.357], [8.09, 5.093, 8.163], [0.305, 1.225, 3.612], [2.109, 6.622, 3.528], [5.064, 2.781, 5.592]]}}, "run_times": ["a learned potential's quench at 7 K/ps in LAMMPS, 4 melts to a run, 4 runs (398 to 400 atoms): 3,929 to 5,054 s each on 4 vCPUs (AMD EPYC).", "a learned potential's quench of 6 small cells in LAMMPS (79 atoms): 212 s on 4 vCPUs (AMD EPYC).", "r²SCAN relaxation, 6 runs (79 atoms): 21 to 43 s each on 16 vCPUs (AMD EPYC, Intel Xeon).", "r²SCAN single point, 6 runs (79 atoms): 6 to 16 s each on 16 vCPUs (AMD EPYC, Intel Xeon).", "HSE06 single point, 6 runs (79 atoms): 13 to 37 s each on 16 vCPUs (AMD EPYC, Intel Xeon)."]}